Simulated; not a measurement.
{"material": "I4/mmm BaO₂(001) on I4₁/a CaMoO₄(001)", "family": "junctions of semiconductors and insulators", "design": {"substrate": "CaMoO4", "film": "BaO2", "fit": 1}, "method": "One abrupt interface between two stoichiometric slabs in vacuum, at 0 K, with the film strained to the substrate. Indices are on the axes of each space group's standard setting. Each crystal was relaxed beforehand in r²SCAN+rVV10 in VASP. The learned potential PET-MAD ranked its faces and endings, and with D3 chose the arrangement, and but for magnetic metals and some other magnets set the film's thinning and inner displacements and each slab's far face, which DFT holds as they are. r²SCAN+rVV10 in our DFT code (PAW, 480 eV, dipole correction) relaxed up to 6 Å on each side of the interface, and the same atoms of each slab alone, for up to three pairs of endings. The values are those of the pair with the highest work of separation less the cost of its two cuts, which is the potential's less what the bare slabs gain in DFT. Band edges are those of the unstrained bulk crystals in HSE06, plus any spin–orbit shift from r²SCAN in VASP, lined up by the atoms' potentials in each slab's middle, and followed to the interface along any field there.", "check_against_measurements": {"summary": "The valence offsets were compared with published measurements on 103 pairs, whatever face was measured, and the conduction offsets on 40, many of them derived from measured gaps. They were 0.91 and 0.93 eV off (root mean square). Half of the valence offsets were within 0.38 eV, but 19 missed by over 1 eV, and the worst by 3.9 eV. Sorted afterwards, those with a face that is said to be made neutral by a partly filled plane, or with a warning of a field, did no better than predicting no change, and those with a gap of over 6 eV were about 1.2 eV off. The work and the dipole are unchecked. About a fifth of the library was added after this comparison: most of its magnets, ordered alloys and semimetals, every crystal of over 24 atoms, and those with Pr, Nd or a noble gas.", "properties": {"valence offset": {"bar": "missed, with a mean error in a change of 0.92 eV, against a bar of 0.35 and 1.76 for predicting no change", "least_change_taken_as_resolved": "0.95 eV"}, "conduction offset": {"bar": "missed, with a mean error in a change of 0.70 eV, against a bar of 0.35 and 1.42 for predicting no change", "least_change_taken_as_resolved": "0.95 eV"}}}, "known_limit": "Our DFT code often warns that a k-mesh, which is shifted off Γ, lacks the crystal's symmetry. For 107 bulk crystals with that warning, the HSE06 gaps were within 0.1 eV of VASP's. Its effect on the slabs is untested.", "warnings": ["Nothing tests how far the two crystals would react in time, or whether this interface could be grown. Other faces, endings or oxygen contents can give very different values."], "substrate": {"formula": "CaMoO4", "space_group": "I4_1/a", "lattice_lengths_A": [5.209, 5.209, 11.305], "face": "(001)", "cells_in_the_ending": 1, "outer_planes_before_relaxing": "O₂, CaMo at 1.0 Å, O₂ at 1.9 Å, O₂ at 2.8 Å", "on_the_relaxed_bare_face": "each element's outermost atom lies at a depth of 0.0 Å for O, 1.0 Å for Mo and 1.0 Å for Ca", "hse06_gap_eV": 4.82, "r2scan_rvv10_gap_without_spin_orbit_coupling_eV": 3.75, "spin_orbit_coupling_included": true, "bare_ionisation_energy_eV": 8.53, "bare_electron_affinity_eV": 3.71}, "film": {"formula": "BaO2", "space_group": "I4/mmm", "lattice_lengths_A": [3.79, 3.79, 6.813], "face": "(001)", "cells_in_the_ending": 1, "outer_planes_before_relaxing": "O, Ba at 0.7 Å, O at 1.5 Å", "on_the_relaxed_bare_face": "each element's outermost atom lies at a depth of 0.0 Å for O and 0.8 Å for Ba", "note": "The lattice lengths are the unstrained crystal's, and the bare levels the strained film's.", "hse06_gap_eV": 3.86, "r2scan_rvv10_gap_without_spin_orbit_coupling_eV": 2.68, "spin_orbit_coupling_included": true, "bare_ionisation_energy_eV": 5.45, "bare_electron_affinity_eV": 1.59}, "fit": "2 cells of BaO₂(001) on 1 of CaMoO₄(001), with [1-10] along [100], in 27.1 Å² and 78 atoms; the film is strained by −2.8% and −2.8% in the plane and +1.6% along its normal", "values": {"valence_offset_eV": 2.53, "conduction_offset_eV": 1.57, "work_of_separation_J_per_m2": 0.63, "shortest_distance_across_A": 2.76, "interface_dipole_eV": -0.54, "alignment": "staggered (type II), with the lower conduction edge in CaMoO₄ and the higher valence edge in BaO₂"}, "standard_errors": {}, "definitions": {"valence_offset_eV": "The film's valence edge less the substrate's.", "conduction_offset_eV": "The film's conduction edge less the substrate's.", "work_of_separation_J_per_m2": "The energy to part the interface into two relaxed slabs, with the film still strained.", "shortest_distance_across_A": "The shortest distance between an atom of the substrate and one of the film.", "interface_dipole_eV": "How far joining raises the film's levels against the substrate's, from where a common vacuum level puts them."}, "search": ["the learned potential PET-MAD, with D3's dispersion, relaxed 32 placings, and has a work of separation of 0.69 J/m² for this one", "CaMoO₄ ends, before relaxing and in one cell of its face, in O₂, CaMo at 1.0 Å, O₂ at 1.9 Å, O₂ at 2.8 Å", "BaO₂ ends, before relaxing and in one cell of its face, in O, Ba at 0.7 Å, O at 1.5 Å"], "other_endings": [], "bonding": "shortest distance across 2.76 Å (Ba–O, the film's atom first); contacts within 1.17 times their covalent radii and 0.7 Å of both atoms' shortest: Ba–O 7.4 per nm² at 2.76 Å", "structure": {"cell_A": [[5.209, 0.0, 0.0], [0.0, 5.209, 0.0], [0.0, 0.0, 53.76]], "symbols": "O O Ca Mo O O O O Ca Mo O O O O Ca Mo O O O O Ca Mo O O O O Ca Mo O O O O Ca Mo O O O O Ca Mo O O O Ba O O Ba O O Ba O O Ba O O Ba O O Ba O O Ba O O Ba O O Ba O O Ba O O Ba O O Ba O", "substrate_atoms": 42, "positions_from_the_learned_potential_A": [[0.88, 4.06, 7.06], [4.33, 1.16, 7.06], [2.6, 2.6, 8.09], [5.21, 0.0, 8.03], [3.92, 4.32, 8.94], [1.28, 0.89, 8.94], [1.26, 3.45, 9.88], [3.96, 1.76, 9.87], [2.6, 0.0, 10.81], [5.21, 2.6, 10.81], [4.41, 3.85, 11.79], [0.8, 1.36, 11.79], [3.4, 1.34, 12.7], [1.81, 3.87, 12.7], [0.0, 0.0, 13.66], [2.6, 2.6, 13.66], [1.34, 1.81, 14.63], [3.87, 3.4, 14.63], [3.87, 0.8, 15.52], [1.34, 4.41, 15.52], [0.0, 2.6, 16.49], [2.6, 0.0, 16.49], [1.81, 1.26, 17.46], [3.4, 3.95, 17.46], [0.8, 3.95, 18.35], [4.41, 1.26, 18.35], [2.6, 2.6, 19.32], [0.0, 0.0, 19.32], [3.95, 4.41, 20.28], [1.26, 0.8, 20.28], [1.26, 3.41, 21.22], [3.95, 1.8, 21.21], [2.6, 5.21, 22.13], [5.21, 2.6, 22.17], [4.37, 3.86, 23.12], [0.84, 1.35, 23.12], [3.48, 1.32, 24.06], [1.72, 3.88, 24.06], [5.2, 5.2, 24.89], [2.6, 2.6, 24.95], [1.44, 1.71, 25.92], [3.78, 3.49, 25.92], [1.31, 1.28, 46.7], [1.32, 3.89, 45.94], [1.31, 1.29, 45.21], [1.32, 3.9, 43.26], [1.32, 1.29, 42.51], [1.32, 3.9, 41.78], [1.32, 1.29, 39.81], [1.32, 3.9, 39.07], [1.32, 1.29, 38.32], [1.32, 3.9, 36.35], [1.32, 1.29, 35.61], [1.32, 3.9, 34.86], [1.32, 1.29, 32.9], [1.31, 3.9, 32.12], [1.32, 1.3, 31.42], [1.29, 3.95, 29.46], [1.33, 1.32, 28.69], [1.29, 3.94, 27.97], [3.92, 3.89, 46.7], [3.92, 1.28, 45.94], [3.92, 3.89, 45.21], [3.92, 1.29, 43.26], [3.92, 3.9, 42.51], [3.92, 1.29, 41.78], [3.92, 3.9, 39.81], [3.92, 1.29, 39.07], [3.92, 3.9, 38.32], [3.92, 1.29, 36.35], [3.92, 3.9, 35.61], [3.92, 1.29, 34.86], [3.92, 3.9, 32.9], [3.92, 1.28, 32.13], [3.91, 3.89, 31.42], [3.94, 1.23, 29.46], [3.9, 3.85, 28.69], [3.94, 1.23, 27.97]], "relaxed_positions_A": [[0.88, 4.06, 7.06], [4.33, 1.16, 7.06], [2.6, 2.6, 8.09], [5.21, 0.0, 8.03], [3.92, 4.32, 8.94], [1.28, 0.89, 8.94], [1.26, 3.45, 9.88], [3.96, 1.76, 9.87], [2.6, 0.0, 10.81], [5.21, 2.6, 10.81], [4.41, 3.85, 11.79], [0.8, 1.36, 11.79], [3.4, 1.34, 12.7], [1.81, 3.87, 12.7], [0.0, 0.0, 13.66], [2.6, 2.6, 13.66], [1.34, 1.81, 14.63], [3.87, 3.4, 14.63], [3.87, 0.8, 15.52], [1.34, 4.41, 15.52], [0.0, 2.6, 16.49], [2.6, 0.0, 16.49], [1.81, 1.26, 17.46], [3.4, 3.95, 17.46], [0.8, 3.95, 18.35], [4.41, 1.26, 18.35], [2.6, 2.6, 19.32], [0.0, 0.0, 19.32], [3.95, 4.41, 20.28], [1.26, 0.8, 20.28], [1.24, 3.41, 21.19], [3.97, 1.8, 21.19], [2.6, 5.21, 22.15], [5.21, 2.6, 22.17], [4.36, 3.86, 23.11], [0.85, 1.35, 23.11], [3.51, 1.32, 24.0], [1.7, 3.88, 24.0], [5.21, 5.21, 24.96], [2.61, 2.6, 24.88], [1.45, 1.71, 25.85], [3.77, 3.49, 25.85], [1.31, 1.28, 46.57], [1.31, 3.89, 45.82], [1.31, 1.28, 45.08], [1.31, 3.9, 43.13], [1.31, 1.29, 42.38], [1.31, 3.9, 41.65], [1.31, 1.29, 39.68], [1.31, 3.9, 38.94], [1.31, 1.29, 38.19], [1.31, 3.89, 36.23], [1.31, 1.29, 35.48], [1.31, 3.9, 34.73], [1.31, 1.29, 32.77], [1.31, 3.9, 32.02], [1.32, 1.31, 31.28], [1.27, 3.98, 29.28], [1.34, 1.34, 28.59], [1.27, 3.97, 27.78], [3.92, 3.89, 46.57], [3.92, 1.28, 45.82], [3.91, 3.89, 45.08], [3.92, 1.29, 43.13], [3.92, 3.89, 42.38], [3.92, 1.29, 41.65], [3.92, 3.89, 39.68], [3.92, 1.29, 38.94], [3.92, 3.9, 38.19], [3.92, 1.29, 36.23], [3.92, 3.9, 35.48], [3.92, 1.29, 34.73], [3.92, 3.89, 32.77], [3.92, 1.28, 32.02], [3.91, 3.88, 31.28], [3.96, 1.21, 29.27], [3.89, 3.84, 28.59], [3.96, 1.22, 27.78]], "largest_force_eV_per_A": 0.035}, "notes_on_the_results": {"warnings": ["In the slab of BaO₂, the elements' potentials have shifted from the bulk's by amounts that differ by 0.37 eV, and their mean places its edges."]}, "run_times": ["structure search with the learned potential PET-MAD and D3 (78 atoms): 150 s on 16 vCPUs (AMD EPYC).", "r²SCAN+rVV10 potentials and edges of a bulk crystal in our DFT code, 2 runs (3 to 12 atoms): 4 to 6 s each on 16 vCPUs (AMD EPYC, Intel Xeon).", "HSE06 band edges of a bulk crystal in our DFT code, 2 runs (3 to 12 atoms): 8 to 10 s each on 16 vCPUs (AMD EPYC).", "r²SCAN+rVV10 relaxation of a slab in our DFT code, 3 runs (36 to 78 atoms): 48 to 629 s each on 16 vCPUs (Intel Xeon).", "r²SCAN+rVV10 single point of a slab in our DFT code, 3 runs (36 to 78 atoms): 20 to 136 s each on 16 vCPUs (AMD EPYC, Intel Xeon)."]}